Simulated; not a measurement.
{"material": "Amm2 KNbO₃(010) on P4₃2₁2 Cu₂S(100)", "family": "junctions of semiconductors and insulators", "design": {"substrate": "Cu2S", "film": "KNbO3", "fit": 1}, "method": "One abrupt interface between two stoichiometric slabs in vacuum, at 0 K, with the film strained to the substrate. Indices are on the axes of each space group's standard setting. Each crystal was relaxed beforehand in r²SCAN+rVV10 in VASP. The learned potential PET-MAD ranked its faces and endings, and with D3 chose the arrangement, and but for magnetic metals and some other magnets set the film's thinning and inner displacements and each slab's far face, which DFT holds as they are. r²SCAN+rVV10 in our DFT code (PAW, 480 eV, dipole correction) relaxed up to 6 Å on each side of the interface, and the same atoms of each slab alone, for up to three pairs of endings. The values are those of the pair with the highest work of separation less the cost of its two cuts, which is the potential's less what the bare slabs gain in DFT. Band edges are those of the unstrained bulk crystals in HSE06, plus any spin–orbit shift from r²SCAN in VASP, lined up by the atoms' potentials in each slab's middle, and followed to the interface along any field there.", "check_against_measurements": {"summary": "The valence offsets were compared with published measurements on 103 pairs, whatever face was measured, and the conduction offsets on 40, many of them derived from measured gaps. They were 0.91 and 0.93 eV off (root mean square). Half of the valence offsets were within 0.38 eV, but 19 missed by over 1 eV, and the worst by 3.9 eV. Sorted afterwards, those with a face that is said to be made neutral by a partly filled plane, or with a warning of a field, did no better than predicting no change, and those with a gap of over 6 eV were about 1.2 eV off. The work and the dipole are unchecked. About a fifth of the library was added after this comparison: most of its magnets, ordered alloys and semimetals, every crystal of over 24 atoms, and those with Pr, Nd or a noble gas.", "properties": {"valence offset": {"bar": "missed, with a mean error in a change of 0.92 eV, against a bar of 0.35 and 1.76 for predicting no change", "least_change_taken_as_resolved": "0.95 eV"}, "conduction offset": {"bar": "missed, with a mean error in a change of 0.70 eV, against a bar of 0.35 and 1.42 for predicting no change", "least_change_taken_as_resolved": "0.95 eV"}}}, "warnings": ["Nothing tests how far the two crystals would react in time, or whether this interface could be grown. Other faces, endings or oxygen contents can give very different values."], "caution": "Some of these results are doubtful; see the notes after them.", "substrate": {"formula": "Cu2S", "space_group": "P4_32_12", "lattice_lengths_A": [3.968, 3.968, 11.116], "face": "(100)", "cells_in_the_ending": 1, "outer_planes_before_relaxing": "Cu, CuS at 0.7 Å, Cu at 2.0 Å, Cu₂S₂ at 2.6 Å (the cut goes through a plane of Cu₂S₂, and leaves it partly filled, with CuS)", "on_the_relaxed_bare_face": "each element's outermost atom lies at a depth of 0.0 Å for S and 0.9 Å for Cu", "hse06_gap_eV": 1.32, "r2scan_rvv10_gap_without_spin_orbit_coupling_eV": 0.51, "spin_orbit_coupling_included": true, "bare_ionisation_energy_eV": 5.98, "bare_electron_affinity_eV": 4.67}, "film": {"formula": "KNbO3", "space_group": "Amm2", "lattice_lengths_A": [3.965, 5.683, 5.701], "face": "(010)", "cells_in_the_ending": 1, "outer_planes_before_relaxing": "O, KNbO at 1.4 Å, O₂ at 2.8 Å (the cut goes through a plane of O₂, and leaves it partly filled, with O)", "on_the_relaxed_bare_face": "each element's outermost atom lies at a depth of 0.0 Å for O, 0.9 Å for K and 1.4 Å for Nb", "note": "The lattice lengths are the unstrained crystal's, and the bare levels the strained film's.", "hse06_gap_eV": 3.29, "r2scan_rvv10_gap_without_spin_orbit_coupling_eV": 2.38, "spin_orbit_coupling_included": true, "bare_ionisation_energy_eV": 7.6, "bare_electron_affinity_eV": 4.31}, "fit": "2 cells of KNbO₃(010) on 1 of Cu₂S(100), with [100] along [010], in 44.1 Å² and 142 atoms; the film is strained by +0.1% and −2.5% in the plane and +1.4% along its normal", "values": {"valence_offset_eV": -2.38, "conduction_offset_eV": -0.41, "work_of_separation_J_per_m2": 0.79, "shortest_distance_across_A": 1.93, "interface_dipole_eV": -0.76, "alignment": "staggered (type II), with the lower conduction edge in KNbO₃ and the higher valence edge in Cu₂S"}, "standard_errors": {"valence_offset_eV": 0.2, "conduction_offset_eV": 0.2, "interface_dipole_eV": 0.2}, "definitions": {"valence_offset_eV": "The film's valence edge less the substrate's.", "conduction_offset_eV": "The film's conduction edge less the substrate's.", "work_of_separation_J_per_m2": "The energy to part the interface into two relaxed slabs, with the film still strained.", "shortest_distance_across_A": "The shortest distance between an atom of the substrate and one of the film.", "interface_dipole_eV": "How far joining raises the film's levels against the substrate's, from where a common vacuum level puts them.", "standard_errors": "Rough allowances for tied endings, a field in a slab, charge in r²SCAN's bands or a semimetal's gap on the k-mesh. They aren't statistical, and leave out the method's own error."}, "search": ["the learned potential PET-MAD, with D3's dispersion, relaxed 32 placings, and has a work of separation of 0.81 J/m² for this one", "Cu₂S ends, before relaxing and in one cell of its face, in Cu, CuS at 0.7 Å, Cu at 2.0 Å, Cu₂S₂ at 2.6 Å (the cut goes through a plane of Cu₂S₂, and leaves it partly filled, with CuS)", "KNbO₃ ends, before relaxing and in one cell of its face, in O, KNbO at 1.4 Å, O₂ at 2.8 Å (the cut goes through a plane of O₂, and leaves it partly filled, with O)"], "other_endings": [], "bonding": "shortest distance across 1.93 Å (O–Cu, the film's atom first); contacts within 1.17 times their covalent radii and 0.7 Å of both atoms' shortest: O–Cu 4.5 per nm² at 1.93–2.08 Å, Nb–S 2.3 per nm² at 2.76 Å, K–S 4.5 per nm² at 3.18–3.27 Å, K–Cu 2.3 per nm² at 3.27 Å", "structure": {"cell_A": [[3.968, 0.0, 0.0], [0.0, 11.116, 0.0], [0.0, 0.0, 60.48]], "symbols": "Cu Cu S Cu S Cu Cu S Cu Cu S Cu Cu S Cu Cu S Cu Cu S Cu Cu S Cu Cu S Cu Cu S Cu Cu S Cu Cu S Cu Cu S Cu Cu S Cu Cu S Cu Cu S Cu Cu S Cu Cu S Cu Cu S Cu Cu S Cu Cu S Cu Cu S Cu Cu S Cu S Cu Cu O K Nb O O O K Nb O O O K Nb O O O K Nb O O O K Nb O O O K Nb O O O K Nb O O O K Nb O O O K Nb O O O K Nb O O O K Nb O O O K Nb O O O K Nb O O O K Nb O O", "substrate_atoms": 72, "positions_from_the_learned_potential_A": [[1.09, 4.65, 8.48], [2.47, 6.88, 8.81], [3.11, 5.2, 7.66], [3.04, 4.66, 9.94], [1.76, 8.56, 9.95], [0.51, 6.67, 10.48], [3.61, 1.92, 10.61], [1.67, 2.6, 9.85], [3.75, 9.27, 10.77], [1.05, 4.15, 11.3], [3.87, 0.06, 11.99], [1.54, 1.72, 12.15], [2.3, 7.59, 11.96], [3.49, 5.53, 12.18], [1.88, 10.22, 12.73], [0.03, 3.75, 13.59], [1.97, 8.34, 14.05], [0.65, 6.48, 14.05], [3.32, 0.92, 14.06], [1.99, 2.78, 14.07], [0.01, 9.26, 14.71], [1.99, 4.64, 15.39], [0.01, 0.0, 16.03], [1.33, 1.86, 16.04], [2.64, 7.42, 16.05], [3.96, 5.56, 16.05], [1.98, 10.19, 16.7], [3.96, 3.7, 17.38], [1.97, 8.34, 18.02], [0.65, 6.48, 18.02], [3.32, 0.92, 18.03], [1.99, 2.78, 18.04], [0.01, 9.26, 18.68], [1.99, 4.64, 19.36], [0.01, 0.0, 20.0], [1.33, 1.86, 20.01], [2.64, 7.42, 20.02], [3.96, 5.56, 20.02], [1.98, 10.19, 20.66], [3.96, 3.7, 21.34], [1.97, 8.34, 21.99], [0.65, 6.48, 21.99], [3.32, 0.92, 22.0], [1.99, 2.78, 22.01], [0.01, 9.26, 22.65], [1.99, 4.64, 23.33], [0.01, 0.0, 23.97], [1.33, 1.86, 23.97], [2.64, 7.42, 23.99], [3.96, 5.56, 23.99], [1.98, 10.19, 24.63], [3.96, 3.7, 25.31], [1.97, 8.34, 25.95], [0.65, 6.48, 25.96], [3.32, 0.92, 25.97], [1.99, 2.78, 25.97], [3.95, 9.43, 26.54], [1.83, 4.57, 27.35], [0.27, 0.11, 27.95], [1.65, 1.99, 28.12], [2.71, 7.57, 27.88], [3.83, 5.52, 27.93], [2.24, 10.17, 28.49], [0.27, 3.78, 29.36], [2.27, 8.37, 29.96], [0.67, 6.99, 29.35], [3.32, 1.11, 29.79], [2.24, 3.1, 30.11], [0.21, 8.59, 31.18], [0.13, 10.92, 31.93], [1.19, 1.72, 31.44], [2.09, 10.41, 31.04], [0.27, 8.07, 52.82], [2.26, 3.99, 51.9], [0.26, 6.94, 51.46], [2.25, 6.57, 51.56], [0.26, 8.05, 50.0], [0.27, 5.18, 50.22], [2.27, 6.79, 48.64], [0.36, 4.12, 48.69], [2.25, 9.5, 48.66], [0.27, 5.34, 47.25], [0.27, 8.11, 47.25], [2.25, 4.04, 45.81], [0.27, 6.92, 45.81], [2.25, 6.72, 45.81], [0.27, 8.11, 44.38], [0.27, 5.33, 44.37], [2.25, 6.82, 42.93], [0.27, 4.14, 42.93], [2.25, 9.5, 42.93], [0.27, 5.34, 41.5], [0.27, 8.11, 41.49], [2.25, 4.04, 40.05], [0.27, 6.92, 40.05], [2.25, 6.72, 40.05], [0.26, 8.15, 38.64], [0.27, 5.38, 38.52], [2.24, 6.8, 37.25], [0.19, 4.07, 37.17], [2.25, 9.51, 37.18], [0.28, 5.14, 35.58], [0.26, 8.09, 35.82], [2.27, 4.0, 34.03], [0.27, 6.85, 34.48], [2.26, 6.58, 34.42], [0.28, 7.76, 32.93], [0.27, 2.52, 52.82], [2.26, 9.55, 51.9], [0.26, 1.38, 51.46], [2.25, 1.01, 51.56], [0.26, 2.49, 50.0], [0.27, 10.74, 50.22], [2.27, 1.23, 48.64], [0.36, 9.68, 48.69], [2.25, 3.94, 48.66], [0.27, 10.89, 47.25], [0.27, 2.55, 47.25], [2.25, 9.6, 45.81], [0.27, 1.36, 45.81], [2.25, 1.16, 45.81], [0.27, 2.56, 44.38], [0.27, 10.89, 44.37], [2.25, 1.26, 42.93], [0.27, 9.7, 42.93], [2.25, 3.94, 42.93], [0.27, 10.89, 41.5], [0.27, 2.55, 41.49], [2.25, 9.6, 40.05], [0.27, 1.36, 40.05], [2.25, 1.16, 40.05], [0.28, 2.6, 38.62], [0.26, 10.95, 38.56], [2.25, 1.24, 37.17], [0.33, 9.7, 37.17], [2.26, 3.94, 37.15], [0.27, 10.79, 35.65], [0.27, 2.46, 35.81], [2.25, 9.5, 34.17], [0.24, 1.37, 34.31], [2.26, 1.08, 34.28], [0.32, 2.66, 33.02]], "relaxed_positions_A": [[1.09, 4.65, 8.48], [2.47, 6.88, 8.81], [3.11, 5.2, 7.66], [3.04, 4.66, 9.94], [1.76, 8.56, 9.95], [0.51, 6.67, 10.48], [3.61, 1.92, 10.61], [1.67, 2.6, 9.85], [3.75, 9.27, 10.77], [1.05, 4.15, 11.3], [3.87, 0.06, 11.99], [1.54, 1.72, 12.15], [2.3, 7.59, 11.96], [3.49, 5.53, 12.18], [1.88, 10.22, 12.73], [0.03, 3.75, 13.59], [1.97, 8.34, 14.05], [0.65, 6.48, 14.05], [3.32, 0.92, 14.06], [1.99, 2.78, 14.07], [0.01, 9.26, 14.71], [1.99, 4.64, 15.39], [0.01, 0.0, 16.03], [1.33, 1.86, 16.04], [2.64, 7.42, 16.05], [3.96, 5.56, 16.05], [1.98, 10.19, 16.7], [3.96, 3.7, 17.38], [1.97, 8.34, 18.02], [0.65, 6.48, 18.02], [3.32, 0.92, 18.03], [1.99, 2.78, 18.04], [0.01, 9.26, 18.68], [1.99, 4.64, 19.36], [0.01, 0.0, 20.0], [1.33, 1.86, 20.01], [2.64, 7.42, 20.02], [3.96, 5.56, 20.02], [1.98, 10.19, 20.66], [3.96, 3.7, 21.34], [1.97, 8.34, 21.99], [0.65, 6.48, 21.99], [3.32, 0.92, 22.0], [1.99, 2.78, 22.01], [0.01, 9.26, 22.65], [1.99, 4.64, 23.33], [0.01, 0.0, 23.97], [1.33, 1.86, 23.97], [2.64, 7.42, 23.99], [3.96, 5.56, 23.99], [1.98, 10.19, 24.63], [3.96, 3.7, 25.31], [1.97, 8.34, 25.95], [0.65, 6.48, 25.96], [3.32, 0.92, 25.97], [1.99, 2.78, 25.97], [3.95, 9.41, 26.54], [1.77, 4.57, 27.36], [0.27, 0.09, 27.93], [1.55, 2.04, 28.12], [2.69, 7.63, 27.92], [3.78, 5.54, 27.94], [2.25, 10.19, 28.53], [0.21, 3.8, 29.37], [2.26, 8.39, 30.01], [0.69, 6.98, 29.35], [3.32, 1.18, 29.69], [2.18, 3.09, 30.14], [0.25, 8.55, 31.2], [0.18, 10.87, 32.06], [1.15, 1.67, 31.45], [2.15, 10.48, 31.07], [0.27, 8.03, 52.83], [2.26, 3.94, 51.91], [0.26, 6.9, 51.47], [2.25, 6.52, 51.57], [0.26, 8.0, 50.01], [0.27, 5.14, 50.23], [2.27, 6.74, 48.65], [0.36, 4.07, 48.7], [2.25, 9.45, 48.67], [0.27, 5.29, 47.26], [0.27, 8.06, 47.26], [2.25, 4.0, 45.82], [0.27, 6.87, 45.82], [2.25, 6.67, 45.82], [0.27, 8.07, 44.38], [0.27, 5.28, 44.38], [2.25, 6.77, 42.94], [0.27, 4.09, 42.94], [2.25, 9.45, 42.94], [0.27, 5.29, 41.5], [0.27, 8.06, 41.5], [2.25, 4.0, 40.06], [0.27, 6.87, 40.06], [2.25, 6.67, 40.06], [0.27, 8.13, 38.67], [0.27, 5.34, 38.55], [2.25, 6.77, 37.27], [0.24, 4.03, 37.18], [2.25, 9.48, 37.21], [0.28, 5.13, 35.62], [0.27, 8.07, 35.84], [2.27, 3.98, 34.09], [0.27, 6.83, 34.5], [2.26, 6.55, 34.43], [0.28, 7.76, 32.96], [0.27, 2.47, 52.83], [2.26, 9.5, 51.91], [0.26, 1.34, 51.47], [2.25, 0.96, 51.57], [0.26, 2.44, 50.01], [0.27, 10.69, 50.23], [2.27, 1.18, 48.65], [0.36, 9.63, 48.7], [2.25, 3.89, 48.67], [0.27, 10.85, 47.26], [0.27, 2.5, 47.26], [2.25, 9.55, 45.82], [0.27, 1.31, 45.82], [2.25, 1.11, 45.82], [0.27, 2.51, 44.38], [0.27, 10.84, 44.38], [2.25, 1.22, 42.94], [0.27, 9.65, 42.94], [2.25, 3.89, 42.94], [0.27, 10.85, 41.5], [0.27, 2.5, 41.5], [2.25, 9.55, 40.06], [0.27, 1.31, 40.06], [2.25, 1.11, 40.06], [0.27, 2.57, 38.66], [0.27, 10.92, 38.59], [2.25, 1.21, 37.18], [0.29, 9.67, 37.19], [2.26, 3.92, 37.19], [0.27, 10.78, 35.7], [0.26, 2.44, 35.85], [2.24, 9.49, 34.19], [0.23, 1.36, 34.31], [2.25, 1.09, 34.31], [0.32, 2.68, 33.06]], "largest_force_eV_per_A": 0.067}, "notes_on_the_results": {"warnings": ["Cu₂S's bare levels, and so the dipole, are those of its partly filled plane, and may be far from a real surface's. So may the line-up, where the crystals hardly bond.", "KNbO₃'s bare levels, and so the dipole, are those of its partly filled plane, and may be far from a real surface's. So may the line-up, where the crystals hardly bond.", "In r²SCAN's narrower gaps the two crystals' bands overlap, so charge that passes between them may make the offsets too small.", "The joined cell has rearranged, moving an atom of Cu in Cu₂S by 1.5 Å, and another search could end elsewhere.", "Alone, the slab of Cu₂S has rearranged, moving an atom of Cu by 1.7 Å. Its bare levels are that slab's, and the work is measured against it."]}, "run_times": ["structure search with the learned potential PET-MAD and D3 (142 atoms): 446 s on 16 vCPUs (AMD EPYC).", "r²SCAN+rVV10 potentials and edges of a bulk crystal in our DFT code, 2 runs (5 to 12 atoms): 8 to 11 s each on 16 vCPUs (Intel Xeon).", "HSE06 band edges of a bulk crystal in our DFT code, 2 runs (5 to 12 atoms): 6 to 13 s each on 16 vCPUs (AMD EPYC).", "r²SCAN+rVV10 relaxation of a slab in our DFT code, 3 runs (70 to 142 atoms): 132 to 1,026 s each on 16 vCPUs (Intel Xeon).", "r²SCAN+rVV10 single point of a slab in our DFT code, 3 runs (70 to 142 atoms): 37 to 473 s each on 16 vCPUs (Intel Xeon)."]}